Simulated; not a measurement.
{"material": "P6₃/mmc LiNbO₂(0001) on C2/m Ga₄GeO₈(20-1)", "family": "junctions of semiconductors and insulators", "design": {"substrate": "Ga4GeO8", "film": "LiNbO2", "fit": 1}, "method": "One abrupt interface between two stoichiometric slabs in vacuum, at 0 K, with the film strained to the substrate. Indices are on the axes of each space group's standard setting. Each crystal was relaxed beforehand in r²SCAN+rVV10 in VASP. The learned potential PET-MAD ranked its faces and endings, and with D3 chose the arrangement, and but for magnetic metals and some other magnets set the film's thinning and inner displacements and each slab's far face, which DFT holds as they are. r²SCAN+rVV10 in our DFT code (PAW, 480 eV, dipole correction) relaxed up to 6 Å on each side of the interface, and the same atoms of each slab alone, for up to three pairs of endings. The values are those of the pair with the highest work of separation less the cost of its two cuts, which is the potential's less what the bare slabs gain in DFT. Band edges are those of the unstrained bulk crystals in HSE06, plus any spin–orbit shift from r²SCAN in VASP, lined up by the atoms' potentials in each slab's middle, and followed to the interface along any field there.", "check_against_measurements": {"summary": "The valence offsets were compared with published measurements on 103 pairs, whatever face was measured, and the conduction offsets on 40, many of them derived from measured gaps. They were 0.91 and 0.93 eV off (root mean square). Half of the valence offsets were within 0.38 eV, but 19 missed by over 1 eV, and the worst by 3.9 eV. Sorted afterwards, those with a face that is said to be made neutral by a partly filled plane, or with a warning of a field, did no better than predicting no change, and those with a gap of over 6 eV were about 1.2 eV off. The work and the dipole are unchecked. About a fifth of the library was added after this comparison: most of its magnets, ordered alloys and semimetals, every crystal of over 24 atoms, and those with Pr, Nd or a noble gas.", "properties": {"valence offset": {"bar": "missed, with a mean error in a change of 0.92 eV, against a bar of 0.35 and 1.76 for predicting no change", "least_change_taken_as_resolved": "0.95 eV"}, "conduction offset": {"bar": "missed, with a mean error in a change of 0.70 eV, against a bar of 0.35 and 1.42 for predicting no change", "least_change_taken_as_resolved": "0.95 eV"}}}, "known_limit": "Our DFT code often warns that a k-mesh, which is shifted off Γ, lacks the crystal's symmetry. For 107 bulk crystals with that warning, the HSE06 gaps were within 0.1 eV of VASP's. Its effect on the slabs is untested.", "warnings": ["Nothing tests how far the two crystals would react in time, or whether this interface could be grown. Other faces, endings or oxygen contents can give very different values."], "caution": "Some of these results are doubtful; see the notes after them.", "substrate": {"formula": "Ga4GeO8", "space_group": "C2/m", "lattice_lengths_A": [12.183, 3.007, 9.402], "face": "(20-1)", "cells_in_the_ending": 1, "outer_planes_before_relaxing": "O, Ga at 1.0 Å, GaO₂ at 2.2 Å, O at 2.6 Å", "on_the_relaxed_bare_face": "each element's outermost atom lies at a depth of 0.0 Å for O, 0.9 Å for Ga and 3.1 Å for Ge", "hse06_gap_eV": 4.25, "r2scan_rvv10_gap_without_spin_orbit_coupling_eV": 3.02, "spin_orbit_coupling_included": true, "bare_ionisation_energy_eV": 10.05, "bare_electron_affinity_eV": 5.81}, "film": {"formula": "LiNbO2", "space_group": "P6_3/mmc", "lattice_lengths_A": [2.896, 2.896, 10.366], "face": "(0001)", "cells_in_the_ending": 2, "outer_planes_before_relaxing": "Li, O₂ at 1.3 Å, Nb₂ at 2.6 Å", "on_the_relaxed_bare_face": "each element's outermost atom lies at a depth of 0.0 Å for Li, 0.8 Å for O and 2.1 Å for Nb", "note": "The lattice lengths are the unstrained crystal's, and the bare levels the strained film's.", "hse06_gap_eV": 2.36, "r2scan_rvv10_gap_without_spin_orbit_coupling_eV": 1.85, "spin_orbit_coupling_included": true, "bare_ionisation_energy_eV": 1.97, "bare_electron_affinity_eV": -0.39}, "fit": "6 cells of LiNbO₂(0001) on 2 of Ga₄GeO₈(20-1), with [1-210] along [010], in 46.4 Å² and 174 atoms; the film is strained by +3.8% and +2.6% in the plane and −1.0% along its normal", "values": {"valence_offset_eV": 4.37, "conduction_offset_eV": 2.48, "work_of_separation_J_per_m2": 0.94, "shortest_distance_across_A": 1.85, "interface_dipole_eV": -3.71, "alignment": "a broken gap (type III), with the lower conduction edge in Ga₄GeO₈ and the higher valence edge in LiNbO₂"}, "standard_errors": {"valence_offset_eV": 0.2, "conduction_offset_eV": 0.2, "interface_dipole_eV": 0.2}, "definitions": {"valence_offset_eV": "The film's valence edge less the substrate's.", "conduction_offset_eV": "The film's conduction edge less the substrate's.", "work_of_separation_J_per_m2": "The energy to part the interface into two relaxed slabs, with the film still strained.", "shortest_distance_across_A": "The shortest distance between an atom of the substrate and one of the film.", "interface_dipole_eV": "How far joining raises the film's levels against the substrate's, from where a common vacuum level puts them.", "standard_errors": "Rough allowances for tied endings, a field in a slab, charge in r²SCAN's bands or a semimetal's gap on the k-mesh. They aren't statistical, and leave out the method's own error."}, "search": ["the learned potential PET-MAD, with D3's dispersion, relaxed 32 placings, and has a work of separation of 1.41 J/m² for this one", "Ga₄GeO₈ ends, before relaxing and in one cell of its face, in O, Ga at 1.0 Å, GaO₂ at 2.2 Å, O at 2.6 Å", "LiNbO₂(0001) is made neutral by a partly filled outer plane, and ends, before relaxing and in 2 cells of its face, in Li, O₂ at 1.3 Å, Nb₂ at 2.6 Å"], "other_endings": [], "bonding": "shortest distance across 1.85 Å (Li–O, the film's atom first); contacts within 1.17 times their covalent radii and 0.7 Å of both atoms' shortest: Li–O 4.3 per nm² at 1.85–1.86 Å", "structure": {"cell_A": [[-6.014, 0.0, 0.0], [-1.504, -7.718, 0.0], [0.0, 0.0, 53.76]], "symbols": "O Ga O O Ga O Ge O Ga O O Ga O O Ga O O Ga O Ge O Ga O O Ga O O Ga O O Ga O Ge O Ga O O Ga O O Ga O O Ga O Ge O Ga O O Ga O O Ga O O Ga O Ge O Ga O O Ga O O Ga O O Ga O Ge O Ga O O Ga O Li O O Nb Nb O O Li Li O O Nb Nb O O Li Li O O Nb Nb O O Li Li O O Nb Nb O O Li Li O O Nb Nb O O Li Li O O Nb Nb O O Li Li O O Nb Nb O O Li Li O O Nb Nb O O Li Li O O Nb Nb O O Li Li O O Nb Nb O O Li Li O O Nb Nb O O Li Li O O Nb Nb O O Li", "substrate_atoms": 78, "positions_from_the_learned_potential_A": [[-4.51, -6.62, 6.71], [-3.01, -6.8, 7.59], [-4.51, -0.62, 8.74], [-3.01, -5.35, 8.95], [-4.51, -4.06, 9.17], [-3.01, -2.87, 9.07], [-3.01, -1.13, 9.81], [-4.51, -7.18, 10.63], [-3.01, -6.05, 10.89], [-4.51, -4.61, 11.04], [-4.51, -1.68, 10.97], [-4.51, -3.09, 12.14], [-3.01, -6.18, 12.83], [-3.01, -3.14, 13.17], [-4.51, -6.27, 13.86], [-3.01, -0.1, 14.87], [-4.51, -4.78, 15.0], [-3.01, -3.41, 15.09], [-4.51, -2.26, 15.41], [-4.51, -0.54, 16.03], [-3.01, -6.53, 16.66], [-4.51, -5.38, 16.98], [-3.01, -4.01, 17.07], [-3.01, -0.98, 17.2], [-3.01, -2.52, 18.21], [-4.51, -5.65, 18.9], [-4.51, -2.61, 19.23], [-3.01, -5.74, 19.89], [-3.01, -7.15, 21.1], [-3.01, -4.23, 21.06], [-4.51, -2.79, 21.12], [-3.01, -1.68, 21.53], [-4.51, -7.69, 22.24], [-4.51, -5.98, 23.02], [-3.0, -4.8, 22.9], [-4.51, -3.51, 23.18], [-4.51, -0.46, 23.35], [-4.51, -2.04, 24.36], [-3.02, -2.05, 25.37], [-1.5, -6.62, 6.71], [-6.01, -6.8, 7.59], [-1.51, -0.62, 8.74], [-6.01, -5.35, 8.95], [-1.51, -4.06, 9.17], [-6.02, -2.87, 9.07], [-6.02, -1.13, 9.81], [-1.51, -7.18, 10.63], [-6.02, -6.05, 10.89], [-1.5, -4.61, 11.04], [-1.51, -1.68, 10.97], [-1.5, -3.09, 12.14], [-6.01, -6.18, 12.83], [-6.01, -3.14, 13.17], [-1.5, -6.27, 13.86], [-6.01, -0.1, 14.87], [-1.5, -4.78, 15.0], [-6.01, -3.41, 15.09], [-1.5, -2.26, 15.41], [-1.5, -0.54, 16.03], [-6.01, -6.53, 16.66], [-1.5, -5.38, 16.98], [-6.01, -4.01, 17.07], [-6.01, -0.98, 17.2], [-6.01, -2.52, 18.21], [-1.5, -5.65, 18.9], [-1.5, -2.61, 19.23], [-6.01, -5.73, 19.89], [-6.02, -7.15, 21.1], [-6.02, -4.23, 21.06], [-1.5, -2.79, 21.13], [-6.01, -1.68, 21.53], [-1.51, -7.69, 22.24], [-1.5, -5.98, 23.01], [-6.02, -4.79, 22.9], [-1.51, -3.49, 23.2], [-1.5, -0.46, 23.35], [-1.5, -2.01, 24.39], [-6.0, -2.11, 25.37], [-5.77, -2.46, 47.05], [-5.78, -4.18, 46.24], [-2.84, -4.22, 46.16], [-5.84, -5.93, 44.93], [-2.8, -5.91, 44.86], [-5.84, -4.21, 43.61], [-2.79, -4.19, 43.57], [-5.82, -2.5, 42.34], [-1.29, -5.06, 42.35], [-5.82, -5.93, 41.09], [-2.82, -5.93, 41.09], [-5.82, -4.22, 39.78], [-2.82, -4.22, 39.78], [-5.82, -5.93, 38.47], [-2.82, -5.93, 38.47], [-5.82, -2.5, 37.21], [-1.31, -5.07, 37.21], [-5.82, -4.21, 35.95], [-2.81, -4.21, 35.95], [-5.82, -5.93, 34.65], [-2.82, -5.93, 34.65], [-5.82, -4.21, 33.34], [-2.82, -4.21, 33.34], [-5.83, -2.52, 32.07], [-1.32, -5.09, 32.05], [-5.83, -5.94, 30.82], [-2.82, -5.93, 30.84], [-5.83, -4.25, 29.49], [-2.83, -4.25, 29.5], [-5.83, -6.0, 28.27], [-2.83, -5.96, 28.32], [-5.87, -2.53, 27.16], [-4.27, -5.03, 47.05], [-4.28, -6.75, 46.24], [-1.34, -6.79, 46.16], [-2.83, -0.78, 44.93], [-5.81, -0.77, 44.86], [-4.34, -6.78, 43.61], [-7.31, -6.76, 43.57], [-4.32, -5.08, 42.34], [-5.81, -7.63, 42.35], [-2.82, -0.79, 41.09], [-5.82, -0.79, 41.09], [-4.32, -6.79, 39.78], [-7.33, -6.79, 39.78], [-2.82, -0.79, 38.47], [-5.82, -0.79, 38.47], [-4.32, -5.07, 37.21], [-5.82, -7.64, 37.21], [-4.32, -6.78, 35.95], [-7.33, -6.78, 35.95], [-2.82, -0.78, 34.65], [-5.82, -0.78, 34.65], [-4.32, -6.78, 33.34], [-7.33, -6.78, 33.34], [-4.33, -5.08, 32.05], [-5.83, -7.64, 32.07], [-2.81, -0.8, 30.85], [-5.84, -0.79, 30.85], [-4.31, -6.8, 29.52], [-1.33, -6.8, 29.52], [-2.87, -0.83, 28.26], [-5.78, -0.83, 28.26], [-5.78, -7.59, 27.15], [-2.77, -7.61, 47.05], [-1.27, -1.61, 46.24], [-4.35, -1.65, 46.16], [-1.33, -3.35, 44.93], [-4.3, -3.34, 44.86], [-1.33, -1.64, 43.61], [-4.3, -1.62, 43.57], [-2.82, -7.65, 42.34], [-2.8, -2.49, 42.35], [-1.31, -3.36, 41.09], [-4.32, -3.36, 41.09], [-1.31, -1.64, 39.78], [-4.32, -1.64, 39.78], [-1.31, -3.36, 38.47], [-4.32, -3.36, 38.47], [-2.82, -7.64, 37.21], [-2.82, -2.5, 37.21], [-1.31, -1.64, 35.95], [-4.32, -1.64, 35.95], [-1.31, -3.35, 34.65], [-4.32, -3.35, 34.65], [-1.31, -1.64, 33.34], [-4.32, -1.64, 33.34], [-2.82, -7.65, 32.07], [-2.8, -2.52, 32.07], [-1.32, -3.38, 30.81], [-4.34, -3.4, 30.83], [-1.32, -1.64, 29.53], [-4.33, -1.66, 29.57], [-1.33, -3.32, 28.22], [-4.33, -3.32, 28.24], [-2.83, -2.57, 27.15]], "relaxed_positions_A": [[-4.51, -6.62, 6.71], [-3.01, -6.8, 7.59], [-4.51, -0.62, 8.74], [-3.01, -5.35, 8.95], [-4.51, -4.06, 9.17], [-3.01, -2.87, 9.07], [-3.01, -1.13, 9.81], [-4.51, -7.18, 10.63], [-3.01, -6.05, 10.89], [-4.51, -4.61, 11.04], [-4.51, -1.68, 10.97], [-4.51, -3.09, 12.14], [-3.01, -6.18, 12.83], [-3.01, -3.14, 13.17], [-4.51, -6.27, 13.86], [-3.01, -0.1, 14.87], [-4.51, -4.78, 15.0], [-3.01, -3.41, 15.09], [-4.51, -2.26, 15.41], [-4.51, -0.54, 16.03], [-3.01, -6.53, 16.66], [-4.51, -5.38, 16.98], [-3.01, -4.01, 17.07], [-3.01, -0.98, 17.2], [-3.01, -2.52, 18.21], [-4.51, -5.65, 18.9], [-4.51, -2.61, 19.23], [-3.01, -5.74, 19.91], [-3.0, -7.16, 21.1], [-3.0, -4.23, 21.06], [-4.51, -2.79, 21.15], [-3.0, -1.67, 21.48], [-4.51, -7.69, 22.24], [-4.51, -5.97, 23.01], [-3.0, -4.79, 22.93], [-4.5, -3.48, 23.17], [-4.51, -0.47, 23.35], [-4.5, -2.03, 24.38], [-3.01, -2.09, 25.39], [-1.5, -6.62, 6.71], [-6.01, -6.8, 7.59], [-1.51, -0.62, 8.74], [-6.01, -5.35, 8.95], [-1.51, -4.06, 9.17], [-6.02, -2.87, 9.07], [-6.02, -1.13, 9.81], [-1.51, -7.18, 10.63], [-6.02, -6.05, 10.89], [-1.5, -4.61, 11.04], [-1.51, -1.68, 10.97], [-1.5, -3.09, 12.14], [-6.01, -6.18, 12.83], [-6.01, -3.14, 13.17], [-1.5, -6.27, 13.86], [-6.01, -0.1, 14.87], [-1.5, -4.78, 15.0], [-6.01, -3.41, 15.09], [-1.5, -2.26, 15.41], [-1.5, -0.54, 16.03], [-6.01, -6.53, 16.66], [-1.5, -5.38, 16.98], [-6.01, -4.01, 17.07], [-6.01, -0.98, 17.2], [-6.01, -2.52, 18.21], [-1.5, -5.65, 18.9], [-1.5, -2.61, 19.23], [-6.01, -5.74, 19.91], [-6.01, -7.16, 21.1], [-6.01, -4.23, 21.06], [-1.5, -2.79, 21.16], [-6.01, -1.67, 21.48], [-1.5, -7.69, 22.24], [-1.5, -5.97, 23.01], [-6.01, -4.78, 22.93], [-1.5, -3.47, 23.19], [-1.5, -0.47, 23.34], [-1.49, -2.01, 24.42], [-5.99, -2.13, 25.38], [-5.79, -2.45, 47.07], [-5.8, -4.17, 46.26], [-2.86, -4.21, 46.18], [-5.85, -5.92, 44.96], [-2.81, -5.9, 44.88], [-5.85, -4.2, 43.64], [-2.81, -4.18, 43.59], [-5.84, -2.5, 42.36], [-1.31, -5.05, 42.37], [-5.84, -5.93, 41.11], [-2.83, -5.93, 41.11], [-5.84, -4.21, 39.8], [-2.83, -4.21, 39.8], [-5.84, -5.93, 38.5], [-2.83, -5.93, 38.5], [-5.84, -2.49, 37.24], [-1.33, -5.06, 37.24], [-5.84, -4.2, 35.97], [-2.83, -4.2, 35.97], [-5.84, -5.92, 34.67], [-2.83, -5.92, 34.67], [-5.84, -4.2, 33.36], [-2.83, -4.2, 33.36], [-5.85, -2.52, 32.09], [-1.32, -5.07, 32.08], [-5.84, -5.94, 30.81], [-2.83, -5.93, 30.83], [-5.84, -4.24, 29.49], [-2.83, -4.24, 29.51], [-5.84, -6.0, 28.28], [-2.83, -5.95, 28.33], [-5.88, -2.54, 27.18], [-4.29, -5.03, 47.07], [-4.29, -6.75, 46.26], [-1.36, -6.78, 46.18], [-2.85, -0.77, 44.96], [-5.82, -0.76, 44.88], [-4.35, -6.78, 43.64], [-7.32, -6.76, 43.59], [-4.33, -5.07, 42.36], [-5.82, -7.63, 42.37], [-2.83, -0.78, 41.11], [-5.84, -0.78, 41.11], [-4.33, -6.78, 39.8], [-7.34, -6.78, 39.8], [-2.83, -0.78, 38.5], [-5.84, -0.78, 38.5], [-4.33, -5.06, 37.24], [-5.84, -7.64, 37.24], [-4.33, -6.78, 35.97], [-7.34, -6.78, 35.97], [-2.83, -0.77, 34.67], [-5.84, -0.77, 34.67], [-4.33, -6.78, 33.36], [-7.34, -6.78, 33.36], [-4.33, -5.07, 32.08], [-5.84, -7.63, 32.1], [-2.82, -0.79, 30.84], [-5.85, -0.79, 30.83], [-4.32, -6.79, 29.53], [-1.34, -6.79, 29.52], [-2.88, -0.82, 28.27], [-5.78, -0.81, 28.26], [-5.81, -7.59, 27.21], [-2.78, -7.6, 47.07], [-1.28, -1.6, 46.26], [-4.36, -1.64, 46.18], [-1.34, -3.35, 44.96], [-4.32, -3.33, 44.88], [-1.34, -1.63, 43.64], [-4.31, -1.61, 43.59], [-2.83, -7.64, 42.36], [-2.81, -2.48, 42.37], [-1.33, -3.35, 41.11], [-4.33, -3.35, 41.11], [-1.33, -1.64, 39.8], [-4.33, -1.64, 39.8], [-1.33, -3.35, 38.5], [-4.33, -3.35, 38.5], [-2.83, -7.64, 37.24], [-2.83, -2.49, 37.24], [-1.33, -1.63, 35.97], [-4.33, -1.63, 35.97], [-1.33, -3.35, 34.67], [-4.33, -3.35, 34.67], [-1.33, -1.63, 33.36], [-4.33, -1.63, 33.36], [-2.83, -7.65, 32.1], [-2.82, -2.51, 32.09], [-1.33, -3.37, 30.8], [-4.34, -3.39, 30.82], [-1.33, -1.64, 29.53], [-4.34, -1.66, 29.57], [-1.33, -3.31, 28.23], [-4.34, -3.32, 28.24], [-2.84, -2.56, 27.18]], "largest_force_eV_per_A": 0.035}, "notes_on_the_results": {"warnings": ["The slab of Ga₄GeO₈ carries a field, by which its levels are put 0.28 eV lower at the interface than in its middle. The values are less sure for that.", "In the slab of LiNbO₂, the elements' potentials have shifted from the bulk's by amounts that differ by 0.35 eV, and their mean places its edges.", "Alone, the slab of LiNbO₂ has states deep in its gap, as a face that isn't fully reconstructed does. Its bare levels, the dipole and the work may therefore be far from a real surface's, and so may the line-up where the crystals hardly bond.", "In r²SCAN's narrower gaps the two crystals' bands overlap, so charge that passes between them may make the offsets too small.", "The joined cell has rearranged, moving an atom of Li in LiNbO₂ by 2.9 Å, and another search could end elsewhere."]}, "run_times": ["structure search with the learned potential PET-MAD and D3 (174 atoms): 434 s on 16 vCPUs (Intel Xeon).", "r²SCAN+rVV10 potentials and edges of a bulk crystal in our DFT code, 2 runs (8 to 13 atoms): 8 to 10 s each on 16 vCPUs (AMD EPYC, Intel Xeon).", "HSE06 band edges of a bulk crystal in our DFT code, 2 runs (8 to 13 atoms): 5 to 13 s each on 16 vCPUs (AMD EPYC, Intel Xeon).", "r²SCAN+rVV10 relaxation of a slab in our DFT code, 3 runs (78 to 174 atoms): 46 to 287 s each on 16 vCPUs (AMD EPYC, Intel Xeon).", "r²SCAN+rVV10 single point of a slab in our DFT code, 2 runs (78 to 174 atoms): 72 to 313 s each on 16 vCPUs (AMD EPYC, Intel Xeon).", "r²SCAN+rVV10 single point of a slab in our DFT code (96 atoms): 126 s on 16 vCPUs (AMD EPYC)."]}